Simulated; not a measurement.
{"material": "AlN with Ca on 25% of the cation sites and V on 12.5% of the cation sites, stress-free", "wanted": "its permittivity, stiffness and piezoelectric constants", "series": ["AlN with 12 X on cation sites and 6 V on cation sites, in a cell of 48 formula units, stress-free: the element X changes", "AlN with 12 Ca on cation sites and 6 X on cation sites, in a cell of 48 formula units, stress-free: the element X changes", "AlN with 2n Ca on cation sites and n V on cation sites, in a cell of 48 formula units, stress-free: the number n changes"], "method": "Plane-wave PAW DFT, at 0 K, in a neutral periodic cell of 48 formula units, Al30Ca12V6N48, with a smooth cutoff centred at 570 eV. Structures were searched with the learned potential PET-MAD, and relaxed on the forces of r²SCAN+rVV10. The cations are in one fixed quasi-random arrangement. The cell's a and c are relaxed, and it keeps its hexagonal shape.", "phases": {"wurtzite": {"not_found": "It had 1 of its 24 columns turn over. It ended with a mean buckling of 0.59 Å, 0 columns flat, and its atoms 0.19 Å rms sideways from their sites."}}, "run_times": ["one phase's search with PET-MAD, and its r²SCAN+rVV10 relaxations, 2 runs (96 atoms): 240 to 273 s each on 8 vCPUs (Intel Xeon)."]}